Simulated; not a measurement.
{"reaction": "Ir(EtCp)(CO) + CH3OH → IrH(CH3O)(EtCp)(CO)", "what": "Oxidative addition in the gas: the metal inserts into the O–H bond of CH3OH.", "abbreviations": {"EtCp": "ethylcyclopentadienyl, C7H9"}, "about": "One reaction of two uncharged molecules in the gas. The first is a precursor for atomic layer or chemical vapour deposition, a fragment of one or the product of its earlier exchanges, and the other a co-reactant, etchant, by-product or radical that it may meet. Such reactions run where doses overlap, and are only analogues of those on a surface. The reaction was listed by rule, so the same pair may react faster in another way, and its molecules may never have been made. Each is taken as a monomer, though some, such as BH3 and many of Al's, dimerise. Formulas show which atoms are joined, and no multiple bonds.", "method": {"program": "PySCF 2.15.1, in Gaussian basis sets with density fitting. Elements beyond Kr have scalar-relativistic core potentials, and lighter ones no relativity.", "search": "The learned potential OrbMol-v2 searched each molecule's shapes, conformers and spins. It sought the path from random guesses with the bonds half made, and by drawing the free molecules together, and followed each saddle down on both sides. Isomers of one complex are taken to interconvert freely.", "structures": "The lowest few forms of each molecule and the lowest path's saddles were relaxed in ωB97X-D3(BJ), in def2-TZVP with def2-SVP on C and H. So were that path's intermediates, and the reactants' complex and the deepest one where the potential binds them by over 34 kJ/mol, in one whole spin. That functional also gave the harmonic vibrations (by finite differences), the dipoles, the Mayer bond orders and the Hirshfeld charges, whose free atoms are spherical, spin-restricted Hartree–Fock ones.", "energies": "Single points on those structures in def2-TZVPD, with no counterpoise correction. ωB97M-V is the main method, and each molecule has the spin that is lowest in it. Open shells are unrestricted, and so is a singlet saddle, pair's complex or molecule with a partly filled d shell, where ωB97X-D3(BJ) finds that lower. Those states were tested for stability only in that functional, from which the others start. The d⁰ molecules of Cr, Ru and Os were tested too, unless a doubt says otherwise, but are taken as open shells only where all four functionals prefer that by 8 kJ/mol or more, since exact exchange favours it. Other singlet molecules are restricted and untested. r²SCAN has no exact exchange, and usually puts barriers too low. Spin–orbit coupling is left out, but for the levels of free O, OH and halogen atoms, which are from separate first-order PBE0 runs in our DFT code.", "thermal_terms": "Ideal gases at 1 bar, of rigid rotors with unscaled harmonic vibrations, each in one conformer. The entropy of modes under about 100 cm⁻¹ is damped by Grimme's formula. All the methods share these terms.", "rates": "Transition-state theory from the free reactants over each saddle, with Eckart's tunnelling. That is in series with their meeting, as hard spheres 5 Å across, and with the products' parting, by detailed balance with such a meeting (or for a single product, with its falling apart at kT/h). They're forward rates, in the limit of high pressure, with any complex in a steady state. An error of 10 kJ/mol changes one eightfold at 300 °C. The shared entropies' error can be tenfold too, and isn't in the spread."}, "known_errors": ["Against measurements on small molecules, ωB97M-V missed three of our five marks. Its reaction enthalpies are off by 7 kJ/mol on average (8%) in 27 cases with no transition metal, which passed, and by 20 (24%) in 14 with one, which missed. Its 16 rates of abstraction are off threefold on average, which passed. Its 12 other rates are off twentyfold, and their changes between like cases by 106%, which missed. The worst are its only two of transition metals: Ti(NMe2)4 with NH3 is ten million times too slow, for no known reason, and Fe(CO)4 with H2, which changes spin, 20,000 times too fast. Its 20 activation energies are off by 7 kJ/mol (42%), which missed. In that order CCSD(T), which lacks that Ti case, is off by 6%, 16%, elevenfold, eightfold and 21%. Four more cases have no calculated rate. Nearly all the rates are of silanes and germanes, and none is of Mo, W, Ru, Rh or Ir, nor of an exchange between centres, a silylation, an addition to an oxo or a transfer of O.", "In 47 random cases with a rate, most of them small, a separate search from other random starts gave one over ten times higher in 1 (2%), by 300,000 times, and over ten times lower in 2.", "DFT refines only the potential's lowest saddle for a stage, unless that fails. "], "molecules": {"Ir(EtCp)(CO)": {"spin": "triplet", "other_spins_over_it_kJ_mol": {"singlet, as one determinant that mixes spins (⟨S²⟩ is 0.46 in ωB97M-V), so the pure spin's gap can be twice this": {"ωB97M-V": 6.8, "PW6B95-D3(BJ)": 3.1, "PBE0-D3(BJ)": 6.2, "r²SCAN-D4": 9.1}}, "charges_e": ["Ir +0.02"], "dipole_D": 3.22, "symmetry_number": 1}, "CH3OH": {"spin": "singlet", "reacting_bonds": ["O–H 0.96 Å, order 0.98"], "charges_e": ["O -0.26"], "dipole_D": 1.78, "symmetry_number": 1}, "IrH(CH3O)(EtCp)(CO)": {"spin": "singlet", "reacting_bonds": ["Ir–O 2.01 Å, order 0.66", "Ir–H 1.58 Å, order 0.88"], "charges_e": ["Ir +0.20"], "dipole_D": 3.51, "symmetry_number": 1}}, "the_parted_bond_in_the_product": "O–H 2.47 Å, order 0.00", "reaction_enthalpy_at_298_K_kJ_mol": {"ωB97M-V": -146.6, "PW6B95-D3(BJ)": -140.7, "PBE0-D3(BJ)": -141.8, "r²SCAN-D4": -153.3, "range": "12.6 kJ/mol, 9% of their mean size", "signs": "agree"}, "of_which_zero_point_kJ_mol": 2.1, "reaction_entropy_at_298_K_J_mol_K": -194.5, "ωB97M-V_reaction_free_energy_at_1_bar_kJ_mol": {"100 °C": -73.7, "200 °C": -53.8, "300 °C": -34.0, "400 °C": -14.4}, "paths": [{"whole_spin": "singlet", "tries": 312, "path": "The lowest found. A lower one may exist.", "stages": [{"saddle_between": "the reactants' complex and the product, by descents on the potential, whose saddle is like this one", "imaginary_mode_cm-1": "1318i", "enthalpy_over_the_free_reactants_at_298_K_kJ_mol": {"ωB97M-V": -39.5, "PW6B95-D3(BJ)": -38.1, "PBE0-D3(BJ)": -42.7, "r²SCAN-D4": -53.4, "range": "15.3 kJ/mol, 35% of their mean size", "signs": "agree"}, "of_which_zero_point_kJ_mol": -4.0, "entropy_at_298_K_J_mol_K": -190.4, "parting": ["O–H 1.30 Å, order 0.38"], "forming": ["Ir–O 2.12 Å, order 0.41", "Ir–H 1.67 Å, order 0.57"], "charge_on_the_first_reactants_atoms_e": 0.06, "structure_Å": "Ir 0.00 0.00 0.00; C 3.03 1.13 -2.20; H 2.00 1.48 -2.36; H 3.22 0.27 -2.85; H 3.72 1.93 -2.50; C 3.24 0.77 -0.73; H 4.27 0.40 -0.57; H 3.14 1.67 -0.10; C 2.29 -0.28 -0.20; C 1.59 -1.26 -1.00; H 1.67 -1.38 -2.07; C 0.79 -2.05 -0.12; H 0.16 -2.90 -0.40; C 0.97 -1.52 1.21; H 0.51 -1.93 2.11; C 1.96 -0.48 1.16; H 2.34 0.09 2.00; C -1.55 0.28 0.95; O -2.51 0.42 1.58; C -1.09 2.71 -0.86; H -0.73 3.14 0.09; H -1.10 3.49 -1.63; H -2.13 2.36 -0.70; O -0.24 1.66 -1.29; H -0.83 0.50 -1.36"}]}, {"whole_spin": "triplet", "tries": 376, "path": "None was found, which doesn't show that the reaction is slow."}], "rates": {"whole_spin": "singlet", "caution": "Some of these results are doubtful; see the notes after them.", "°C": [100, 200, 300, 400], "log10_rate_constant_cm3_per_molecule_and_s": {"ωB97M-V": [-10.9, -11.9, -12.5, -12.9], "PW6B95-D3(BJ)": [-11.1, -12.0, -12.6, -13.0], "PBE0-D3(BJ)": [-10.5, -11.5, -12.2, -12.6], "r²SCAN-D4": [-9.5, -10.4, -11.2, -11.8], "range": [1.6, 1.6, 1.4, 1.2]}, "ωB97M-V_log10_chance_per_collision": [-1.5, -2.5, -3.2, -3.6], "ωB97M-V_limited_at_300_°C_by": "a saddle", "ωB97M-V_tunnelling_factor_at_the_highest_saddle": [1.0, 1.0, 1.0, 1.0], "notes_on_the_results": {"caution": ["The triplet path has no rate, and may lie lower, so the real rate may be far higher than the one given."]}}, "doubts": ["A single product has to lose its energy in collisions, so at a reactor's low pressure the rate can be far lower, or the product may fall apart in another way.", "An open 5d shell has strong spin–orbit coupling, which is left out, and can move these energies by tens of kJ/mol.", "Some of these results are doubtful; see the notes after them."], "notes_on_the_results": {"doubts": ["The rate is the singlet path's, which the reactants in their lowest spins can reach only by a change of spin. That crossing wasn't calculated, and can make it far slower.", "Its highest saddle lies below the free reactants in electronic energy, where transition-state theory overstates the rate. No barrier was sought on the way into the complex before it.", "The triplet path has no rate, and may lie lower, so the real rate may be far higher than the one given."]}, "run_times": ["search over shapes, conformers and spins, with the learned potential OrbMol-v2, 2 runs (6 to 19 atoms): 12 to 243 s each on 4 vCPUs (AMD EPYC).", "ωB97X-D3(BJ) relaxations and vibrations, and single points in four functionals, in PySCF, 2 runs (19 to 25 atoms): 2,675 to 3,236 s each on 16 vCPUs (AMD EPYC).", "ωB97X-D3(BJ) relaxations and vibrations, and single points in four functionals, in PySCF (6 atoms): 31 s on 4 vCPUs (AMD EPYC).", "search over shapes, conformers and spins, with the learned potential OrbMol-v2 (25 atoms): 211 s on 16 vCPUs (AMD EPYC).", "search for a reaction's path, with the learned potential OrbMol-v2, 6 runs (25 atoms): 915 to 2,506 s each on 16 vCPUs (AMD EPYC, Intel Xeon).", "ωB97X-D3(BJ) saddle search and vibrations, and single points in four functionals, in PySCF (25 atoms): 1,896 s on 16 vCPUs (AMD EPYC)."]}